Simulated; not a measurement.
{"series": "Adsorption of the hydrogen halides on AlN(0001), with three F for every four top Al atoms", "what_changes": "the halogen", "about": "These values are gathered from the members' own records, and the series may have further members that aren't given here. A pair of members is compared in the methods that have both. The methods disagree on it if two put it in opposite orders, each by more than any stated margin, and it's otherwise too close to tell if one is within that margin. Signs are counted likewise. A percentage is null where the mean size is within the margin. Agreement between methods doesn't show that they're right.", "quantities": [{"quantity": "adsorption energy, in eV", "methods_and_checks": ["Plane-wave PAW DFT, with one adsorbate in a periodic slab's cell. A learned potential proposed the poses, r²SCAN+rVV10 relaxed the best, and the other functionals took its lowest structure, which they relaxed again on metals and left as it was elsewhere, so another form may be lower in them. Each value is for the lowest structure found in which the adsorbate stays whole, counted from the clean slab and the free adsorbate, and is negative for binding. A member that reacted in every start, or in effect in its lowest structure, is missing. Reactions weren't searched for and no barrier was calculated, so a member with no remark on a lower product may be only metastable too. Members can also differ in their cell, as each one's coverage shows, and unlike surfaces in their slab's thickness and in how fully they're ended."], "members": [{"member": "HF", "note": "1.0 per nm²; F bonded to the surface's Al at 1.77 Å, hydrogen-bonded, with 1 F–H bond much stretched, with 3 Al–F bonds of the slab opened; its class is unchecked against measurements; its own record has a doubt", "r²SCAN+rVV10": -1.7, "rev-vdW-DF2": -1.41, "RPBE-D3": -1.31, "HSE06-D3": -1.58, "ωB97M-V": -1.48}, {"member": "HCl", "note": "1.0 per nm²; Cl bonded to the surface's Al at 2.31 Å, hydrogen-bonded, with 2 Al–F bonds of the slab opened; the search also met a lower product of a reaction, at -1.34 eV in r²SCAN+rVV10; its class is unchecked against measurements", "r²SCAN+rVV10": -1.2, "rev-vdW-DF2": -0.98, "RPBE-D3": -0.92, "HSE06-D3": -1.19, "ωB97M-V": -1.02}, {"member": "HBr", "note": "1.0 per nm²; Br bonded to the surface's Al at 2.46 Å, hydrogen-bonded, with 4 Al–F bonds of the slab opened; the search also met a lower product of a reaction, at -1.37 eV in r²SCAN+rVV10; its class is unchecked against measurements", "r²SCAN+rVV10": -1.13, "rev-vdW-DF2": -0.91, "RPBE-D3": -1.03, "HSE06-D3": -1.22, "ωB97M-V": -0.92}], "agreement": {"margin": 0.05, "all methods": {"on_each_member's_sign": {"agree": 3, "disagree": 0}, "on_each_pair's_order": {"agree": 2, "disagree": 1}}, "rev-vdW-DF2 against r²SCAN+rVV10": {"on_each_member's_sign": {"agree": 3, "disagree": 0}, "on_each_pair's_order": {"agree": 3, "disagree": 0}, "mean_difference": 0.243, "mean_absolute_difference_as_percent_of_the_mean_size": 18.1, "mean_absolute_difference_in_changes_between_members_as_percent_of_their_mean_size": 12.3}, "RPBE-D3 against r²SCAN+rVV10": {"on_each_member's_sign": {"agree": 3, "disagree": 0}, "on_each_pair's_order": {"agree": 2, "disagree": 1}, "mean_difference": 0.257, "mean_absolute_difference_as_percent_of_the_mean_size": 19.1, "mean_absolute_difference_in_changes_between_members_as_percent_of_their_mean_size": 50.9}, "HSE06-D3 against r²SCAN+rVV10": {"on_each_member's_sign": {"agree": 3, "disagree": 0}, "on_each_pair's_order": {"agree": 2, "disagree": 0, "too_close_to_tell": 1}, "mean_difference": 0.0133, "mean_absolute_difference_as_percent_of_the_mean_size": 5.5, "mean_absolute_difference_in_changes_between_members_as_percent_of_their_mean_size": 36.8}, "ωB97M-V against r²SCAN+rVV10": {"on_each_member's_sign": {"agree": 3, "disagree": 0}, "on_each_pair's_order": {"agree": 3, "disagree": 0}, "mean_difference": 0.203, "mean_absolute_difference_as_percent_of_the_mean_size": 15.1, "mean_absolute_difference_in_changes_between_members_as_percent_of_their_mean_size": 7.0}}}]}